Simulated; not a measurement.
{"property": "local vibrational modes of a defect", "host": "θ-Al₂O₃", "formula": "Al2O3", "defect": "Ga on a site of Al paired with Si on a site of Al", "symbol": "Ga_Al–Si_Al", "charge": "+1", "space_group_of_the_host": "C2/m", "series": ["Local modes of Si on a site of Al paired with another defect, in θ-Al₂O₃", "Local modes of Ga_Al–Si_Al in θ-Al₂O₃, by charge", "Local modes of Ga_Al–Si_Al(+1) across hosts"], "method": "Every value is calculated by DFT, and not measured, in the plane-wave PAW program VASP 6.6.1, and is in the meta-GGA r²SCAN unless it's under another method's name. The cell has 100 sites, on the lattice of r²SCAN in our DFT code, with one mean-value k-point, a cutoff of 500 eV and the PAW files Al, Ga_d_GW, O_GW_new and Si. Its charge has a uniform background, and its forces no correction for that. Each run began with a rough one in PBEsol, from neutral atoms, whose mismatch in charge can set off a BRMIX warning there. The form and spin that it starts from were the lowest at this charge in HSE06, in a search of many sites, shapes and spins in our DFT code, on an earlier build, in which this charge is stable for some Fermi levels. That leaves out states whose carrier spreads into the host's bands. Such a search misses a lower form in about 4% of cases. r²SCAN relaxed that start, and moved the light atom (Si#1) by ±0.02 Å along three axes. The other force constants began as the perfect supercell's in r²SCAN, with guessed springs for new bonds. Those that a local mode needs were then calculated, by further moves along it, until at least 95% of it lay along calculated moves. That analysis is by our own code. To compare methods, the screened hybrid HSE06 and the GGAs PBEsol and RPBE were each set to relax the defect in that cell, and to move one light atom there along its stiffest axis. All keep that one lattice. Each method's own would change its values. There is no dispersion term, spin–orbit coupling, temperature or zero-point expansion of the lattice.", "lab_check": "For modes of heavier atoms, r²SCAN passed a check against 45 measured lines in semiconductors, with none in an oxide. It found no mode for one. Its harmonic values of the rest were 2.0% off on average and 9% at worst, and its changes between defects in one host were 8% off, with the right sign in 269 of the 270 that were over 3%. HSE06 was about 2% off, and PBEsol and RPBE 3 to 4% too low. Over both H and heavier atoms, 45 isotope shifts were 4.6% off. Most of the measured lines were read in abstracts, reviews and tables, and no mode in a gap of the host's bands was among them.", "known_error": "In 95 defects in oxides, nitrides and other crystals with wide gaps, a cell of about twice this size changed local modes by 0.5% on average and 2.6% at most, but for one that relaxed otherwise. A 2×2×2 k-mesh changed those of about 120 defects by 0.2% on average and 3% at most. Harder PAW files at 950 eV changed 115 defects' modes by 0.5% on average and 7% at most. Moving every atom changed three defects' by at most 0.2%. A mode near a band's edge can count as local in one cell and not in another, and one can be missed if it's weakly localised, above all in a gap, or if it lies mostly on a displaced neighbour. Under 1,000 cm⁻¹ HSE06's values, which come from its forces, are now and then rough. ", "definitions": "A local mode here lies outside the perfect crystal's phonon bands (over 1% above their top, or in a gap and 2.5% clear of them), and has at least 30% of its kinetic energy on the light atoms and their neighbours. The defect's other atoms may have modes of their own, which are given apart, and only where they were calculated and lie over 2% above the bands. The point group is that of the atoms within about 3 Å of the defect, to 0.05 Å. Modes that it makes degenerate are given as one, at their mean, since the cell's shape and its k-points can split them, and can lower the point group too. Wavenumbers are harmonic unless they're called anharmonic, and are for each element's commonest isotope. Whether a mode shows in infrared absorption or Raman scattering isn't calculated. A light atom's force constants and own wavenumbers are with every other atom held, along its three principal axes, and aren't lines of a spectrum. Its quartiles are those of the wavenumbers among which its kinetic energy along that axis is shared once all atoms move. Inside the host's bands these are rough, since they rest mostly on the perfect crystal's force constants, and are no sharp lines. A small v is a vacancy.", "structure_in_r²SCAN": {"shape": "One Ga lies on a 4-fold site of Al, with 4 O at 1.81 to 1.88 Å. One Si lies on a 4-fold site of Al, with 4 O at 1.64 to 1.67 Å. Those two atoms are 2.93 Å apart.", "point_group": "C1", "atoms_Å": {"Si#1": "0.000 0.000 0.000", "O#2": "0.914 1.330 0.285", "O#3": "-0.401 0.017 -1.590", "O#4": "0.872 -1.365 0.268", "O#5": "-1.218 0.013 1.137", "Ga#6": "-0.028 2.934 0.007"}, "largest_force_left_eV/Å": 0.009}, "electrons_in_r²SCAN": {"net_spin_μB": 0, "least_gap_within_one_spin_at_the_k_point_eV": 6.04, "energies_of_other_net_spins_above_it_unrelaxed_eV": {"2 μB": 6.07}}, "top_of_the_host's_phonon_bands_in_r²SCAN": "955 cm⁻¹, from the force constants of a perfect cell of 190 sites. Those lack the long-range field of the longest longitudinal optical waves, which may lie higher, or in a gap. Without that field a gap among the optical bands can also close, and a mode in it then isn't listed.", "local_modes": "In r²SCAN none was found about Si#1, whose motion is shared among the host's own modes, or only weakly localised.", "light_atoms_in_r²SCAN": [{"atom": "Si#1", "neighbours_Å": {"O#2": 1.639, "O#3": 1.64, "O#4": 1.642, "O#5": 1.666}, "principal_axes": [{"axis": "-0.02 -1.00 -0.01", "force_constant_eV/Å²": 47.8, "own_wavenumber_cm⁻¹": 682, "quartiles_cm⁻¹": [370, 600, 950]}, {"axis": "0.05 -0.01 1.00", "force_constant_eV/Å²": 44.5, "own_wavenumber_cm⁻¹": 657, "quartiles_cm⁻¹": [330, 540, 910]}, {"axis": "1.00 -0.02 -0.05", "force_constant_eV/Å²": 38.4, "own_wavenumber_cm⁻¹": 611, "quartiles_cm⁻¹": [310, 450, 850]}]}], "own_wavenumber_of_Si#1_along_its_stiffest_axis": {"by_method_cm⁻¹": {"r²SCAN": 682, "HSE06": 688, "PBEsol": 665, "RPBE": 666}, "methods'_range_as_%_of_their_mean": 3.5}, "bonds_by_method_Å": {"mean from Si#1 to O#2, O#3, O#4 and O#5": {"r²SCAN": 1.647, "HSE06": 1.644, "PBEsol": 1.654, "RPBE": 1.653}}, "host_crystal": {"primitive_cell_Å": ["0.0000 2.9100 0.0000", "-1.3533 0.0000 5.4554", "5.9045 -1.4550 -0.0128"], "supercell_matrices": {"100 sites": [[-2, 1, 1], [-3, -1, -1], [0, -2, 0]]}}, "run_times": ["r²SCAN relaxation, force constants and local modes, in VASP, in the small cell (100 atoms): 2,760 s on 16 vCPUs (Intel Xeon).", "HSE06 relaxation and displacements, in VASP, in the small cell (100 atoms): 1,211 s on 32 vCPUs (AMD EPYC).", "PBEsol relaxation and displacements, in VASP, in the small cell (100 atoms): 186 s on 16 vCPUs (AMD EPYC).", "RPBE relaxation and displacements, in VASP, in the small cell (100 atoms): 215 s on 16 vCPUs (AMD EPYC).", "r²SCAN single point at another spin, in VASP, in the small cell (100 atoms): 139 s on 16 vCPUs (Intel Xeon)."]}